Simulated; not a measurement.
{"formula": "Hf3Mn2Ga", "space_group": "P4/mmm", "property": "Bader charges", "method": {"name": "r²SCAN, with Bader's analysis of the density", "program": "our DFT code", "known_error": "In our tests on over 100 crystals, our DFT code's and VASP's mean charges of an element differed by 0.01 e in the median, and by about 0.3 e at most, in perchlorates, where our DFT code's match a calculation with all the electrons."}, "notes": ["Sites are numbered by element in the order of the structure's list, and are given only where an element's atoms differ by 0.05 e or more.", "A Bader charge is not an oxidation state: in a salt it's usually smaller, and in an alloy it also counts how the atoms share the space.", "Our own script averages the atoms' charges, and gives any maximum of the density on a bond between two like atoms of a non-metal or metalloid to those atoms.", "Electrons between the atoms, as in an electride, count as an atom's unless the density has a maximum there.", "The values leave out spin–orbit coupling."], "structure": {"cell": {"a": 3.22, "c": 9.54}, "sites": [["Hf", "1a", 0, 0, 0], ["Hf", "2g", 0, 0, 0.3174], ["Mn", "2h", 0.5, 0.5, 0.1711], ["Ga", "1d", 0.5, 0.5, 0.5]], "relaxed_in": "r²SCAN", "starting_structure": "a guess, made by putting other elements into a known structure and scaling its cell"}, "values": {"mean_charges_e": {"Hf": 1.16, "Mn": -1.19, "Ga": -1.1}, "charges_of_unlike_sites_e": {"Hf1": 1.24, "Hf2": 1.12}, "mean_basin_volumes_Å3": {"Hf": 14.7, "Mn": 17.4, "Ga": 19.9}}, "ground_state": {"method": "r²SCAN", "program": "our DFT code", "energy_above_hull_meV_per_atom": 142, "magnetic_order": "none"}, "run_times": {"this_property": ["Our DFT code, r²SCAN single point with Bader charges (6 atoms, 864 k-points): 23 s on 4 vCPUs (AMD EPYC)."]}}